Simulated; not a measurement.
{"series": "O replaced by S (3/4 for each (1×1) cell), on bare (001) faces of the class: oxide", "what_changes": "the material, and with it the slab's cell and thickness", "about": "These values are gathered from the members' own records, and the series may have further members that aren't given here. A pair of members is compared in the methods that have both. The methods disagree on it if two put it in opposite orders, each by more than any stated margin, and it's otherwise too close to tell if one is within that margin. Signs are counted likewise. A percentage is null where the mean size is within the margin. Agreement between methods doesn't show that they're right.", "quantities": [{"quantity": "the mean energy of O(surface) + H₂S(g) → S(surface) + H₂O(g), in eV", "methods_and_checks": ["r²SCAN+rVV10, on the lowest structures that a search on learned potentials and DFT's relaxations found. A mean or a change counts from the starting surface. RPBE, rev-vdW-DF2 and HSE06 are single points on the r²SCAN+rVV10 structures and lattice, and of those only rev-vdW-DF2 has dispersion. The cell keeps the untreated lattice, so a modified layer can be strained. Energies have no zero-point, thermal or spin–orbit terms, and none is a barrier. These values haven't been checked against measurements. The starting surface is a rearranged form, which a search with nothing added found below the surface as it was first made."], "members": [{"member": "a rearranged form of bare monoclinic HfO₂(001), at 2.8 per nm²", "note": "The added atoms lie on the surface, and break none of its back bonds. New bonds among the surface's own atoms: 1 Hf–O.", "r²SCAN+rVV10": -0.28, "RPBE": -0.09, "rev-vdW-DF2": -0.21, "HSE06": -0.24}, {"member": "a rearranged form of bare monoclinic ZrO₂(001), at 2.8 per nm²", "note": "The added atoms lie on the surface, and break none of its back bonds. New bonds among the surface's own atoms: 1 Zr–O.", "r²SCAN+rVV10": -0.3, "RPBE": -0.05, "rev-vdW-DF2": -0.2, "HSE06": -0.2}], "agreement": {"margin": 0.03, "all methods": {"on_each_member's_sign": {"agree": 2, "disagree": 0}, "on_each_pair's_order": {"agree": 0, "disagree": 0, "too_close_to_tell": 1}}, "RPBE against r²SCAN+rVV10": {"on_each_member's_sign": {"agree": 2, "disagree": 0}, "on_each_pair's_order": {"agree": 0, "disagree": 0, "too_close_to_tell": 1}, "mean_difference": 0.22, "mean_absolute_difference_as_percent_of_the_mean_size": 75.9, "mean_absolute_difference_in_changes_between_members_as_percent_of_their_mean_size": null}, "rev-vdW-DF2 against r²SCAN+rVV10": {"on_each_member's_sign": {"agree": 2, "disagree": 0}, "on_each_pair's_order": {"agree": 0, "disagree": 0, "too_close_to_tell": 1}, "mean_difference": 0.085, "mean_absolute_difference_as_percent_of_the_mean_size": 29.3, "mean_absolute_difference_in_changes_between_members_as_percent_of_their_mean_size": null}, "HSE06 against r²SCAN+rVV10": {"on_each_member's_sign": {"agree": 2, "disagree": 0}, "on_each_pair's_order": {"agree": 0, "disagree": 0, "too_close_to_tell": 1}, "mean_difference": 0.07, "mean_absolute_difference_as_percent_of_the_mean_size": 24.1, "mean_absolute_difference_in_changes_between_members_as_percent_of_their_mean_size": null}}}, {"quantity": "the rise of the vacuum level over the slab's inside, in eV", "methods_and_checks": ["r²SCAN+rVV10, on the lowest structures that a search on learned potentials and DFT's relaxations found. A mean or a change counts from the starting surface. RPBE, rev-vdW-DF2 and HSE06 are single points on the r²SCAN+rVV10 structures and lattice, and of those only rev-vdW-DF2 has dispersion. The cell keeps the untreated lattice, so a modified layer can be strained. Energies have no zero-point, thermal or spin–orbit terms, and none is a barrier. These values haven't been checked against measurements. The starting surface is a rearranged form, which a search with nothing added found below the surface as it was first made."], "members": [{"member": "a rearranged form of bare monoclinic HfO₂(001), at 2.8 per nm²", "r²SCAN+rVV10": 0.53, "RPBE": 0.54, "rev-vdW-DF2": 0.47, "HSE06": 0.53}, {"member": "a rearranged form of bare monoclinic ZrO₂(001), at 2.8 per nm²", "r²SCAN+rVV10": 0.54, "RPBE": 0.53, "rev-vdW-DF2": 0.47, "HSE06": 0.52}], "agreement": {"margin": 0.03, "all methods": {"on_each_member's_sign": {"agree": 2, "disagree": 0}, "on_each_pair's_order": {"agree": 0, "disagree": 0, "too_close_to_tell": 1}}, "RPBE against r²SCAN+rVV10": {"on_each_member's_sign": {"agree": 2, "disagree": 0}, "on_each_pair's_order": {"agree": 0, "disagree": 0, "too_close_to_tell": 1}, "mean_difference": 0.0, "mean_absolute_difference_as_percent_of_the_mean_size": 1.9, "mean_absolute_difference_in_changes_between_members_as_percent_of_their_mean_size": null}, "rev-vdW-DF2 against r²SCAN+rVV10": {"on_each_member's_sign": {"agree": 2, "disagree": 0}, "on_each_pair's_order": {"agree": 0, "disagree": 0, "too_close_to_tell": 1}, "mean_difference": -0.065, "mean_absolute_difference_as_percent_of_the_mean_size": 12.1, "mean_absolute_difference_in_changes_between_members_as_percent_of_their_mean_size": null}, "HSE06 against r²SCAN+rVV10": {"on_each_member's_sign": {"agree": 2, "disagree": 0}, "on_each_pair's_order": {"agree": 0, "disagree": 0, "too_close_to_tell": 1}, "mean_difference": -0.01, "mean_absolute_difference_as_percent_of_the_mean_size": 1.9, "mean_absolute_difference_in_changes_between_members_as_percent_of_their_mean_size": null}}}]}